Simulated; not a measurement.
{"series": "Adsorption of the compounds MCp2 on Ru(0001), with a quarter layer of O in hcp hollows (2×2)", "what_changes": "the central atom M", "about": "These values are gathered from the members' own records, and the series may have further members that aren't given here. A pair of members is compared in the methods that have both. The methods disagree on it if two put it in opposite orders, each by more than any stated margin, and it's otherwise too close to tell if one is within that margin. Signs are counted likewise. A percentage is null where the mean size is within the margin. Agreement between methods doesn't show that they're right.", "quantities": [{"quantity": "adsorption energy, in eV", "methods_and_checks": ["Plane-wave PAW DFT, with one adsorbate in a periodic slab's cell. A learned potential proposed the poses, r²SCAN+rVV10 relaxed the best, and the other functionals took its lowest structure, which they relaxed again on metals and left as it was elsewhere, so another form may be lower in them. Each value is for the lowest structure found in which the adsorbate stays whole, counted from the clean slab and the free adsorbate, and is negative for binding. A member that reacted in every start, or in effect in its lowest structure, is missing. Reactions weren't searched for and no barrier was calculated, so a member with no remark on a lower product may be only metastable too. Members can also differ in their cell, as each one's coverage shows, and unlike surfaces in their slab's thickness and in how fully they're ended."], "members": [{"member": "MgCp2", "note": "1.0 per nm²; Mg bonded to the surface's O at 1.97 Å, with 3 Mg–C bonds much stretched; its class is unchecked against measurements; its own record has a doubt", "r²SCAN+rVV10": -1.98, "rev-vdW-DF2": -1.73, "vdW-DF2": -1.34}, {"member": "CoCp2", "note": "1.0 per nm²; C bonded to the surface's Ru at 2.23 Å; its class is unchecked against measurements", "r²SCAN+rVV10": -1.65, "rev-vdW-DF2": -1.59, "vdW-DF2": -1.16}, {"member": "NiCp2", "note": "1.0 per nm²; Ni bonded to the surface's Ru at 2.44 Å, with 6 Ni–C bonds much stretched; its class is unchecked against measurements; its own record has a doubt", "r²SCAN+rVV10": -1.69, "rev-vdW-DF2": -1.89, "vdW-DF2": -1.25}, {"member": "RuCp2", "note": "1.0 per nm²; C bonded to the surface's Ru at 2.37 Å; its class is unchecked against measurements", "r²SCAN+rVV10": -1.08, "rev-vdW-DF2": -0.86, "vdW-DF2": -0.6}], "agreement": {"margin": 0.05, "all methods": {"on_each_member's_sign": {"agree": 4, "disagree": 0}, "on_each_pair's_order": {"agree": 4, "disagree": 1, "too_close_to_tell": 1}}, "rev-vdW-DF2 against r²SCAN+rVV10": {"on_each_member's_sign": {"agree": 4, "disagree": 0}, "on_each_pair's_order": {"agree": 4, "disagree": 1, "too_close_to_tell": 1}, "mean_difference": 0.0825, "mean_absolute_difference_as_percent_of_the_mean_size": 11.4, "mean_absolute_difference_in_changes_between_members_as_percent_of_their_mean_size": 55.1}, "vdW-DF2 against r²SCAN+rVV10": {"on_each_member's_sign": {"agree": 4, "disagree": 0}, "on_each_pair's_order": {"agree": 5, "disagree": 0, "too_close_to_tell": 1}, "mean_difference": 0.512, "mean_absolute_difference_as_percent_of_the_mean_size": 32.0, "mean_absolute_difference_in_changes_between_members_as_percent_of_their_mean_size": 22.3}}}]}